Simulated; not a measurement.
{"series": "The ideal strength of diamond-cubic Ge in tension along [1 1 1], by pressure", "what_changes": "the hydrostatic pressure", "about": "These values are gathered from the members' own records, and the series may have further members that aren't given here. A pair of members is compared in the methods that have both. The methods disagree on it if two put it in opposite orders, each by more than any stated margin, and it's otherwise too close to tell if one is within that margin. Signs are counted likewise. A percentage is null where the mean size is within the margin. Agreement between methods doesn't show that they're right.", "quantities": [{"quantity": "the peak stress, in GPa", "methods_and_checks": [{"for": ["-2 GPa", "4 GPa", "8 GPa"], "about": "The ideal strength is the first peak of the true stress against the engineering strain, along a path that keeps the cell's periodicity and the symmetry that the load leaves. It is an upper bound for a crystal with no defects, and real ones usually fail far below it. Each functional followed its own path in VASP 6.6.1 (a patched build), but any value of HSE06's is an estimate from a single point. Values of this sort haven't been checked against measurements."}, {"for": ["0 GPa"], "about": "The ideal strength is the first peak of the true stress against the engineering strain, along a path that keeps the cell's periodicity and the symmetry that the load leaves. It is an upper bound for a crystal with no defects, and real ones usually fail far below it. Each functional followed its own path in VASP 6.6.1 (a patched build), but any value of HSE06's is an estimate from a single point. On the cases calculated so far, the main method missed its check against published measurements, most of them taken from abstracts or at second hand: the limit in tension should be at least the strength of the best whiskers, nanowires and sheets, and was 2.4 times that at the median of 31 axes. But it was over 10% below in 5, mostly fcc metals along [1 1 0], whose measurements are themselves doubtful. Over all, the order was right in 84% of the pairs whose measurements differ by over 30%."}], "members": [{"member": "-2 GPa", "note": "HSE06's estimate is rough, since on its coarser k-mesh the same estimate of r²SCAN's own stress is 10% off.", "r2SCAN": 12.2, "PBEsol": 11.6, "RPBE": 8.6, "HSE06": 13.0}, {"member": "0 GPa", "note": "HSE06's estimate is rough, since on its coarser k-mesh the same estimate of r²SCAN's own stress is 8% off.", "r2SCAN": 14.5, "PBEsol": 13.7, "RPBE": 10.9, "HSE06": 15.1}, {"member": "4 GPa", "r2SCAN": 18.4, "PBEsol": 16.9, "RPBE": 14.7, "HSE06": 19.0}, {"member": "8 GPa", "note": "HSE06's estimate is rough, since on its coarser k-mesh the same estimate of r²SCAN's own stress is 7% off.", "r2SCAN": 21.5, "PBEsol": 19.0, "RPBE": 17.4, "HSE06": 23.7}], "agreement": {"margin": 0.2, "all methods": {"on_each_member's_sign": {"agree": 4, "disagree": 0}, "on_each_pair's_order": {"agree": 6, "disagree": 0}}, "PBEsol against r2SCAN": {"on_each_member's_sign": {"agree": 4, "disagree": 0}, "on_each_pair's_order": {"agree": 6, "disagree": 0}, "mean_difference": -1.35, "mean_absolute_difference_as_percent_of_the_mean_size": 8.1, "mean_absolute_difference_in_changes_between_members_as_percent_of_their_mean_size": 20.1}, "RPBE against r2SCAN": {"on_each_member's_sign": {"agree": 4, "disagree": 0}, "on_each_pair's_order": {"agree": 6, "disagree": 0}, "mean_difference": -3.75, "mean_absolute_difference_as_percent_of_the_mean_size": 22.5, "mean_absolute_difference_in_changes_between_members_as_percent_of_their_mean_size": 5.0}, "HSE06 against r2SCAN": {"on_each_member's_sign": {"agree": 4, "disagree": 0}, "on_each_pair's_order": {"agree": 6, "disagree": 0}, "mean_difference": 1.05, "mean_absolute_difference_as_percent_of_the_mean_size": 6.3, "mean_absolute_difference_in_changes_between_members_as_percent_of_their_mean_size": 15.7}}}, {"quantity": "the strain at the peak, in per cent", "methods_and_checks": [{"for": ["-2 GPa", "4 GPa", "8 GPa"], "about": "The ideal strength is the first peak of the true stress against the engineering strain, along a path that keeps the cell's periodicity and the symmetry that the load leaves. It is an upper bound for a crystal with no defects, and real ones usually fail far below it. Each functional followed its own path in VASP 6.6.1 (a patched build), but any value of HSE06's is an estimate from a single point. Values of this sort haven't been checked against measurements."}, {"for": ["0 GPa"], "about": "The ideal strength is the first peak of the true stress against the engineering strain, along a path that keeps the cell's periodicity and the symmetry that the load leaves. It is an upper bound for a crystal with no defects, and real ones usually fail far below it. Each functional followed its own path in VASP 6.6.1 (a patched build), but any value of HSE06's is an estimate from a single point. On the cases calculated so far, the main method missed its check against published measurements, most of them taken from abstracts or at second hand: the limit in tension should be at least the strength of the best whiskers, nanowires and sheets, and was 2.4 times that at the median of 31 axes. But it was over 10% below in 5, mostly fcc metals along [1 1 0], whose measurements are themselves doubtful. Over all, the order was right in 84% of the pairs whose measurements differ by over 30%."}], "members": [{"member": "-2 GPa", "note": "HSE06's estimate is rough, since on its coarser k-mesh the same estimate of r²SCAN's own stress is 10% off.", "r2SCAN": 16.0, "PBEsol": 17.5, "RPBE": 15.0}, {"member": "0 GPa", "note": "HSE06's estimate is rough, since on its coarser k-mesh the same estimate of r²SCAN's own stress is 8% off.", "r2SCAN": 17.5, "PBEsol": 18.7, "RPBE": 17.5}, {"member": "4 GPa", "r2SCAN": 20.0, "PBEsol": 20.0, "RPBE": 20.0}, {"member": "8 GPa", "note": "HSE06's estimate is rough, since on its coarser k-mesh the same estimate of r²SCAN's own stress is 7% off.", "r2SCAN": 20.0, "PBEsol": 18.7, "RPBE": 20.0}], "agreement": {"margin": 2.0, "all methods": {"on_each_member's_sign": {"agree": 4, "disagree": 0}, "on_each_pair's_order": {"agree": 1, "disagree": 0, "too_close_to_tell": 5}}, "PBEsol against r2SCAN": {"on_each_member's_sign": {"agree": 4, "disagree": 0}, "on_each_pair's_order": {"agree": 1, "disagree": 0, "too_close_to_tell": 5}, "mean_difference": 0.35, "mean_absolute_difference_as_percent_of_the_mean_size": 5.4, "mean_absolute_difference_in_changes_between_members_as_percent_of_their_mean_size": 66.2}, "RPBE against r2SCAN": {"on_each_member's_sign": {"agree": 4, "disagree": 0}, "on_each_pair's_order": {"agree": 4, "disagree": 0, "too_close_to_tell": 2}, "mean_difference": -0.25, "mean_absolute_difference_as_percent_of_the_mean_size": 1.4, "mean_absolute_difference_in_changes_between_members_as_percent_of_their_mean_size": 20.7}}}]}